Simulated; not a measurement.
{"material": "Fd-3m C(100) on Ibam Ba₂ZnSb₂(010)", "family": "junctions of semiconductors and insulators", "design": {"substrate": "Ba2ZnSb2", "film": "C", "fit": 1}, "method": "One abrupt interface between two stoichiometric slabs in vacuum, at 0 K, with the film strained to the substrate. Indices are on the axes of each space group's standard setting. Each crystal was relaxed beforehand in r²SCAN+rVV10 in VASP. The learned potential PET-MAD ranked its faces and endings, and with D3 chose the arrangement, and but for magnetic metals and some other magnets set the film's thinning and inner displacements and each slab's far face, which DFT holds as they are. r²SCAN+rVV10 in our DFT code (PAW, 480 eV, dipole correction) relaxed up to 6 Å on each side of the interface, and the same atoms of each slab alone, for up to three pairs of endings. The values are those of the pair with the highest work of separation less the cost of its two cuts, which is the potential's less what the bare slabs gain in DFT. Band edges are those of the unstrained bulk crystals in HSE06, plus any spin–orbit shift from r²SCAN in VASP, lined up by the atoms' potentials in each slab's middle, and followed to the interface along any field there.", "check_against_measurements": {"summary": "The valence offsets were compared with published measurements on 103 pairs, whatever face was measured, and the conduction offsets on 40, many of them derived from measured gaps. They were 0.91 and 0.93 eV off (root mean square). Half of the valence offsets were within 0.38 eV, but 19 missed by over 1 eV, and the worst by 3.9 eV. Sorted afterwards, those with a face that is said to be made neutral by a partly filled plane, or with a warning of a field, did no better than predicting no change, and those with a gap of over 6 eV were about 1.2 eV off. The work and the dipole are unchecked. About a fifth of the library was added after this comparison: most of its magnets, ordered alloys and semimetals, every crystal of over 24 atoms, and those with Pr, Nd or a noble gas.", "properties": {"valence offset": {"bar": "missed, with a mean error in a change of 0.92 eV, against a bar of 0.35 and 1.76 for predicting no change", "least_change_taken_as_resolved": "0.95 eV"}, "conduction offset": {"bar": "missed, with a mean error in a change of 0.70 eV, against a bar of 0.35 and 1.42 for predicting no change", "least_change_taken_as_resolved": "0.95 eV"}}}, "known_limit": "Our DFT code often warns that a k-mesh, which is shifted off Γ, lacks the crystal's symmetry. For 107 bulk crystals with that warning, the HSE06 gaps were within 0.1 eV of VASP's. Its effect on the slabs is untested.", "warnings": ["Nothing tests how far the two crystals would react in time, or whether this interface could be grown. Other faces, endings or oxygen contents can give very different values."], "caution": "Some of these results are doubtful; see the notes after them.", "substrate": {"formula": "Ba2ZnSb2", "space_group": "Ibam", "lattice_lengths_A": [7.205, 14.174, 6.968], "face": "(010)", "cells_in_the_ending": 1, "outer_planes_before_relaxing": "Ba₂, Sb₂ at 0.4 Å, Zn₂ at 1.9 Å", "on_the_relaxed_bare_face": "each element's outermost atom lies at a depth of 0.0 Å for Ba, 0.3 Å for Sb and 1.9 Å for Zn", "hse06_gap_eV": 0.62, "r2scan_rvv10_gap_without_spin_orbit_coupling_eV": 0.56, "spin_orbit_coupling_included": true, "bare_ionisation_energy_eV": 3.01, "bare_electron_affinity_eV": 2.4}, "film": {"formula": "C", "space_group": "Fd-3m", "lattice_lengths_A": [3.559, 3.559, 3.559], "face": "(100)", "cells_in_the_ending": 1, "outer_planes_before_relaxing": "C, C at 0.9 Å, C at 1.8 Å, C at 2.7 Å", "note": "The lattice lengths are the unstrained crystal's, and the bare levels the strained film's.", "hse06_gap_eV": 5.3, "r2scan_rvv10_gap_without_spin_orbit_coupling_eV": 4.34, "spin_orbit_coupling_included": false, "bare_ionisation_energy_eV": 6.66, "bare_electron_affinity_eV": 1.35}, "fit": "8 cells of C(100) on 1 of Ba₂ZnSb₂(010), with [010] along [001], in 50.2 Å² and 184 atoms; the film is strained by +1.2% and −2.1% in the plane and +0.2% along its normal", "values": {"valence_offset_eV": -1.06, "conduction_offset_eV": 3.63, "work_of_separation_J_per_m2": 1.04, "shortest_distance_across_A": 2.26, "interface_dipole_eV": 2.59, "alignment": "straddling (type I), with the lower conduction edge in Ba₂ZnSb₂ and the higher valence edge in Ba₂ZnSb₂"}, "standard_errors": {}, "definitions": {"valence_offset_eV": "The film's valence edge less the substrate's.", "conduction_offset_eV": "The film's conduction edge less the substrate's.", "work_of_separation_J_per_m2": "The energy to part the interface into two relaxed slabs, with the film still strained.", "shortest_distance_across_A": "The shortest distance between an atom of the substrate and one of the film.", "interface_dipole_eV": "How far joining raises the film's levels against the substrate's, from where a common vacuum level puts them."}, "search": ["the learned potential PET-MAD, with D3's dispersion, relaxed 32 placings, and has a work of separation of 0.80 J/m² for this one", "Ba₂ZnSb₂ ends, before relaxing and in one cell of its face, in Ba₂, Sb₂ at 0.4 Å, Zn₂ at 1.9 Å", "C ends, before relaxing and in one cell of its face, in C, C at 0.9 Å, C at 1.8 Å, C at 2.7 Å", "the far face of C, away from the interface, is capped with hydrogen, which the count of atoms includes"], "other_endings": [], "bonding": "shortest distance across 2.26 Å (C–Sb, the film's atom first); contacts within 1.17 times their covalent radii and 0.7 Å of both atoms' shortest: C–Sb 4.0 per nm² at 2.26 Å, C–Ba 23.9 per nm² at 2.70–3.26 Å", "structure": {"cell_A": [[6.968, 0.0, 0.0], [0.0, 7.205, 0.0], [0.0, 0.0, 56.0]], "symbols": "Ba Ba Sb Sb Zn Zn Sb Sb Ba Ba Ba Ba Sb Sb Zn Zn Sb Sb Ba Ba Ba Ba Sb Sb Zn Zn Sb Sb Ba Ba Ba Ba Sb Sb Zn Zn Sb Sb Ba Ba C C C C C C C C C C C C C C C C H H C C C C C C C C C C C C C C C C H H C C C C C C C C C C C C C C C C H H C C C C C C C C C C C C C C C C H H C C C C C C C C C C C C C C C C H H C C C C C C C C C C C C C C C C H H C C C C C C C C C C C C C C C C H H C C C C C C C C C C C C C C C C H H", "substrate_atoms": 40, "positions_from_the_learned_potential_A": [[0.0, 5.69, 7.37], [3.49, 1.53, 7.37], [3.49, 5.1, 7.71], [0.0, 2.13, 7.71], [1.75, 3.61, 9.28], [5.23, 3.61, 9.28], [3.49, 2.13, 10.8], [0.01, 5.09, 10.8], [0.01, 1.45, 11.21], [3.49, 5.76, 11.21], [3.48, 2.14, 14.38], [0.0, 5.07, 14.38], [0.0, 1.48, 14.76], [3.48, 5.73, 14.76], [5.23, 0.0, 16.32], [1.74, 0.0, 16.32], [0.0, 5.73, 17.89], [3.48, 1.48, 17.89], [3.48, 5.07, 18.26], [6.97, 2.14, 18.26], [0.0, 5.74, 21.47], [3.48, 1.46, 21.47], [3.48, 5.08, 21.84], [0.0, 2.12, 21.84], [1.74, 3.6, 23.41], [5.23, 3.6, 23.41], [3.48, 2.12, 24.97], [0.0, 5.08, 24.97], [6.97, 1.46, 25.35], [3.48, 5.74, 25.35], [3.49, 2.15, 28.48], [0.04, 5.03, 28.47], [6.91, 1.47, 28.91], [3.6, 5.7, 28.9], [5.26, 7.19, 30.56], [1.78, 7.19, 30.29], [0.33, 5.8, 32.08], [3.24, 1.35, 32.06], [3.84, 4.89, 32.31], [6.72, 2.27, 32.33], [5.42, 0.12, 47.62], [4.45, 0.91, 46.78], [3.58, 0.02, 45.88], [4.45, 6.32, 45.0], [5.32, 0.02, 44.11], [4.45, 0.92, 43.22], [3.58, 0.02, 42.33], [4.45, 6.32, 41.44], [5.32, 0.02, 40.54], [4.45, 0.92, 39.65], [3.58, 0.02, 38.76], [4.44, 6.31, 37.87], [5.32, 0.02, 37.03], [4.44, 0.93, 36.2], [3.63, 0.11, 35.16], [4.82, 6.72, 34.48], [6.18, 0.78, 47.88], [5.11, 7.07, 48.63], [1.94, 0.12, 47.62], [0.96, 0.91, 46.78], [0.09, 0.02, 45.88], [0.97, 6.32, 45.0], [1.84, 0.02, 44.11], [0.96, 0.92, 43.22], [0.09, 0.02, 42.33], [0.96, 6.32, 41.44], [1.84, 0.02, 40.54], [0.96, 0.92, 39.65], [0.09, 0.02, 38.76], [0.97, 6.33, 37.88], [1.84, 0.02, 36.92], [0.97, 0.92, 35.98], [0.04, 7.14, 35.17], [0.6, 5.94, 34.37], [2.7, 0.78, 47.88], [1.62, 7.07, 48.63], [3.68, 5.52, 47.62], [2.71, 6.32, 46.78], [1.83, 5.42, 45.88], [2.71, 4.52, 45.0], [3.58, 5.42, 44.11], [2.71, 6.32, 43.22], [1.84, 5.42, 42.33], [2.71, 4.52, 41.44], [3.58, 5.42, 40.54], [2.71, 6.32, 39.65], [1.84, 5.42, 38.76], [2.72, 4.53, 37.87], [3.58, 5.42, 36.92], [2.71, 6.33, 35.98], [1.78, 5.35, 35.16], [2.35, 4.13, 34.46], [4.44, 6.18, 47.88], [3.37, 5.27, 48.63], [5.42, 3.72, 47.62], [4.45, 4.51, 46.78], [3.58, 3.62, 45.88], [4.45, 2.72, 45.0], [5.32, 3.62, 44.11], [4.45, 4.52, 43.22], [3.58, 3.62, 42.33], [4.45, 2.72, 41.44], [5.32, 3.62, 40.54], [4.45, 4.52, 39.65], [3.58, 3.62, 38.76], [4.45, 2.72, 37.88], [5.32, 3.62, 36.93], [4.44, 4.52, 36.01], [3.54, 3.54, 35.2], [4.18, 2.41, 34.41], [6.18, 4.38, 47.88], [5.11, 3.47, 48.63], [0.2, 5.52, 47.62], [6.19, 6.32, 46.78], [5.32, 5.42, 45.88], [6.19, 4.52, 45.0], [0.09, 5.42, 44.11], [6.19, 6.32, 43.22], [5.32, 5.42, 42.33], [6.19, 4.52, 41.44], [0.09, 5.42, 40.54], [6.19, 6.32, 39.65], [5.32, 5.42, 38.76], [6.19, 4.5, 37.88], [0.09, 5.42, 37.05], [6.21, 6.31, 36.21], [5.36, 5.49, 35.19], [6.46, 4.84, 34.41], [0.95, 6.18, 47.88], [6.85, 5.27, 48.63], [1.94, 3.72, 47.62], [0.96, 4.51, 46.78], [0.09, 3.62, 45.88], [0.97, 2.72, 45.0], [1.84, 3.62, 44.11], [0.96, 4.52, 43.22], [0.09, 3.62, 42.33], [0.96, 2.72, 41.44], [1.84, 3.62, 40.54], [0.96, 4.52, 39.65], [0.09, 3.62, 38.76], [0.95, 2.71, 37.87], [1.83, 3.61, 37.03], [0.95, 4.54, 36.2], [0.13, 3.69, 35.18], [1.33, 3.12, 34.46], [2.7, 4.38, 47.88], [1.62, 3.47, 48.63], [3.68, 1.92, 47.62], [2.71, 2.71, 46.78], [1.83, 1.82, 45.88], [2.71, 0.92, 45.0], [3.58, 1.82, 44.11], [2.71, 2.72, 43.22], [1.84, 1.82, 42.33], [2.71, 0.92, 41.44], [3.58, 1.82, 40.54], [2.71, 2.72, 39.65], [1.84, 1.82, 38.76], [2.7, 0.9, 37.88], [3.58, 1.82, 37.04], [2.72, 2.7, 36.2], [1.9, 1.9, 35.16], [3.07, 1.3, 34.36], [4.44, 2.58, 47.88], [3.37, 1.67, 48.63], [0.2, 1.92, 47.62], [6.19, 2.71, 46.78], [5.32, 1.82, 45.88], [6.19, 0.92, 45.0], [0.09, 1.82, 44.11], [6.19, 2.72, 43.22], [5.32, 1.82, 42.33], [6.19, 0.92, 41.44], [0.09, 1.82, 40.54], [6.19, 2.72, 39.65], [5.32, 1.82, 38.76], [6.19, 0.93, 37.86], [0.1, 1.82, 36.92], [6.2, 2.71, 36.0], [5.27, 1.75, 35.2], [5.84, 0.52, 34.47], [0.95, 2.58, 47.88], [6.85, 1.67, 48.63]], "relaxed_positions_A": [[0.0, 5.69, 7.37], [3.49, 1.53, 7.37], [3.49, 5.1, 7.71], [0.0, 2.13, 7.71], [1.75, 3.61, 9.28], [5.23, 3.61, 9.28], [3.49, 2.13, 10.8], [0.01, 5.09, 10.8], [0.01, 1.45, 11.21], [3.49, 5.76, 11.21], [3.48, 2.14, 14.38], [0.0, 5.07, 14.38], [0.0, 1.48, 14.76], [3.48, 5.73, 14.76], [5.23, 0.0, 16.32], [1.74, 0.0, 16.32], [0.0, 5.73, 17.89], [3.48, 1.48, 17.89], [3.48, 5.07, 18.26], [6.97, 2.14, 18.26], [0.0, 5.74, 21.47], [3.48, 1.46, 21.47], [3.48, 5.08, 21.84], [0.0, 2.12, 21.84], [1.74, 3.6, 23.41], [5.23, 3.6, 23.41], [3.48, 2.12, 24.97], [0.0, 5.08, 24.97], [6.97, 1.46, 25.35], [3.48, 5.74, 25.35], [3.52, 2.13, 28.54], [0.05, 5.09, 28.54], [6.96, 1.49, 28.91], [3.58, 5.72, 28.91], [5.27, 7.21, 30.57], [1.79, 7.21, 30.41], [0.29, 5.79, 32.07], [3.3, 1.42, 32.07], [3.84, 4.92, 32.37], [6.72, 2.3, 32.37], [5.4, 0.11, 47.58], [4.42, 0.91, 46.74], [3.55, 0.01, 45.84], [4.42, 6.31, 44.96], [5.29, 0.01, 44.07], [4.42, 0.91, 43.18], [3.55, 0.01, 42.29], [4.42, 6.31, 41.4], [5.29, 0.01, 40.51], [4.42, 0.91, 39.61], [3.55, 0.01, 38.72], [4.42, 6.31, 37.83], [5.3, 0.01, 36.98], [4.41, 0.92, 36.15], [3.6, 0.09, 35.12], [4.78, 6.7, 34.42], [6.15, 0.77, 47.84], [5.08, 7.07, 48.59], [1.91, 0.11, 47.58], [0.94, 0.91, 46.74], [0.07, 0.01, 45.84], [0.94, 6.31, 44.96], [1.81, 0.01, 44.07], [0.94, 0.91, 43.18], [0.07, 0.01, 42.29], [0.94, 6.31, 41.4], [1.81, 0.01, 40.51], [0.94, 0.91, 39.61], [0.07, 0.01, 38.72], [0.95, 6.32, 37.83], [1.81, 0.01, 36.87], [0.95, 0.91, 35.93], [0.02, 7.13, 35.12], [0.6, 5.96, 34.3], [2.67, 0.77, 47.84], [1.6, 7.07, 48.59], [3.66, 5.52, 47.58], [2.68, 6.31, 46.74], [1.81, 5.41, 45.84], [2.68, 4.51, 44.96], [3.55, 5.41, 44.07], [2.68, 6.31, 43.18], [1.81, 5.41, 42.29], [2.68, 4.51, 41.4], [3.55, 5.41, 40.51], [2.68, 6.31, 39.61], [1.81, 5.41, 38.72], [2.69, 4.52, 37.83], [3.55, 5.42, 36.88], [2.67, 6.32, 35.93], [1.75, 5.35, 35.12], [2.32, 4.12, 34.45], [4.41, 6.18, 47.84], [3.34, 5.27, 48.59], [5.4, 3.72, 47.58], [4.42, 4.51, 46.74], [3.55, 3.61, 45.84], [4.42, 2.71, 44.96], [5.29, 3.61, 44.07], [4.42, 4.51, 43.18], [3.55, 3.61, 42.29], [4.42, 2.71, 41.4], [5.29, 3.61, 40.51], [4.42, 4.51, 39.61], [3.55, 3.61, 38.72], [4.43, 2.72, 37.84], [5.3, 3.61, 36.89], [4.42, 4.52, 35.96], [3.52, 3.54, 35.15], [4.16, 2.41, 34.34], [6.15, 4.37, 47.84], [5.08, 3.47, 48.59], [0.17, 5.52, 47.58], [6.16, 6.31, 46.74], [5.29, 5.41, 45.84], [6.17, 4.51, 44.96], [0.07, 5.41, 44.07], [6.17, 6.31, 43.18], [5.29, 5.41, 42.29], [6.17, 4.51, 41.4], [0.07, 5.41, 40.51], [6.17, 6.31, 39.61], [5.29, 5.41, 38.72], [6.16, 4.5, 37.84], [0.07, 5.41, 37.0], [6.18, 6.3, 36.15], [5.34, 5.47, 35.14], [6.43, 4.81, 34.34], [0.93, 6.18, 47.84], [6.82, 5.27, 48.59], [1.91, 3.72, 47.58], [0.94, 4.51, 46.74], [0.07, 3.61, 45.84], [0.94, 2.71, 44.96], [1.81, 3.61, 44.07], [0.94, 4.51, 43.18], [0.07, 3.61, 42.29], [0.94, 2.71, 41.4], [1.81, 3.61, 40.51], [0.94, 4.51, 39.61], [0.07, 3.61, 38.72], [0.93, 2.7, 37.83], [1.81, 3.61, 36.98], [0.92, 4.53, 36.15], [0.1, 3.69, 35.14], [1.3, 3.11, 34.45], [2.67, 4.37, 47.84], [1.6, 3.47, 48.59], [3.66, 1.91, 47.58], [2.68, 2.71, 46.74], [1.81, 1.81, 45.84], [2.68, 0.91, 44.96], [3.55, 1.81, 44.07], [2.68, 2.71, 43.18], [1.81, 1.81, 42.29], [2.68, 0.91, 41.4], [3.55, 1.81, 40.51], [2.68, 2.71, 39.61], [1.81, 1.81, 38.72], [2.67, 0.9, 37.83], [3.56, 1.81, 37.0], [2.7, 2.69, 36.15], [1.88, 1.88, 35.11], [3.03, 1.27, 34.3], [4.41, 2.57, 47.84], [3.34, 1.66, 48.59], [0.17, 1.91, 47.58], [6.16, 2.71, 46.74], [5.29, 1.81, 45.84], [6.17, 0.91, 44.96], [0.07, 1.81, 44.07], [6.17, 2.71, 43.18], [5.29, 1.81, 42.29], [6.17, 0.91, 41.4], [0.07, 1.81, 40.51], [6.17, 2.71, 39.61], [5.29, 1.81, 38.72], [6.17, 0.92, 37.83], [0.07, 1.81, 36.88], [6.17, 2.71, 35.96], [5.25, 1.76, 35.14], [5.82, 0.52, 34.42], [0.93, 2.57, 47.84], [6.82, 1.66, 48.59]], "largest_force_eV_per_A": 0.145}, "notes_on_the_results": {"warnings": ["Alone, the slab of C has states deep in its gap, as a face that isn't fully reconstructed does. Its bare levels, the dipole and the work may therefore be far from a real surface's, and so may the line-up where the crystals hardly bond.", "The joined cell has next to no gap in r²SCAN, so the offsets depend on how the states there are filled."]}, "run_times": ["structure search with the learned potential PET-MAD and D3 (184 atoms): 710 s on 16 vCPUs (AMD EPYC).", "r²SCAN+rVV10 potentials and edges of a bulk crystal in our DFT code, 2 runs (2 to 10 atoms): 7 to 10 s each on 16 vCPUs (AMD EPYC).", "HSE06 band edges of a bulk crystal in our DFT code, 2 runs (2 to 10 atoms): 4 to 20 s each on 16 vCPUs (AMD EPYC).", "r²SCAN+rVV10 relaxation of a slab in our DFT code, 4 runs (40 to 184 atoms): 45 to 704 s each on 16 vCPUs (AMD EPYC).", "r²SCAN+rVV10 single point of a slab in our DFT code, 3 runs (40 to 184 atoms): 50 to 234 s each on 16 vCPUs (AMD EPYC)."]}